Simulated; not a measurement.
{"step": "Al(N(CH3)2)(C2H5)2* → Al(N(CH3)2)(C2H5)* + C2H5*", "face": "D0₂₃-ZrAl₃(110)", "method": "r²SCAN+rVV10 single points in two plane-wave PAW programs, our DFT code and VASP 6.6.1 (at 600 eV, mostly on its GW or hard potentials, with real-space projectors and from a rough start in RPBE), on a saddle and the minima on its two sides, as rev-vdW-DF2 made them from a learned potential's path. They share the slab of 84 atoms, the k-mesh and the smearing. Both values are without spin, so that they can be compared. rev-vdW-DF2 found no moment at the saddle, though r²SCAN may have a lower, magnetic state. The minima needn't be the lowest states of the reactants and products, and a star marks what is adsorbed. This tests the programs, and says nothing of the functional's own error.", "bonded": {"before": "Al to 2 Al and 1 Zr; C to 1 Al; N to 1 Al", "top": "Al to 3 Al and 1 Zr; C to 1 Al; N to 1 Al", "after": "Al to 4 Al and 1 Zr; C to 1 Al; N to 1 Al"}, "top_above_the_minimum_before_it_eV": {"our DFT code": 0.253, "VASP": 0.259, "difference": "0.006 eV, 2.3% of their mean size"}, "top_above_the_minimum_after_it_eV": {"our DFT code": 0.241, "VASP": 0.238, "difference": "0.003 eV, 1.3% of their mean size"}, "run_times": ["r²SCAN+rVV10 single point on a slab in our DFT code, with a search for lower electronic states, 3 runs (108 atoms): 123 to 271 s each on 16 vCPUs (AMD EPYC, Intel Xeon)."]}